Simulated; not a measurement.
{"what": "One Ar atom of 15 eV hits Si(100)-(2×1), with one Br on each dimer atom, along the normal, as an ion from a plasma would", "aimed_at": "a point 0.1 Å from the middle of the widest gap between the top atoms", "series": "Other records change one of the energy, the projectile, the angle, the aim and the surface.", "method": "Born–Oppenheimer dynamics on r²SCAN forces from plane-wave PAW DFT in VASP, at a cutoff of 400 eV, with the PAW files Si_GW, H_GW, Br_GW and Ar_GW, the Γ point, Gaussian smearing of 0.08 eV and no dipole correction. Our script moved the atoms by velocity Verlet, with a varying time step. The slab was relaxed in r²SCAN, to forces of 0.04 eV/Å, and starts at rest, with no thermal or zero-point motion. The Ar arrives as a neutral atom with 15 eV far from the surface, and stands for an ion that has been neutralised on its way in. The atoms at the slab's back are on weak springs, with friction and a mass of at least 16 daltons, so that they take up the shock as a deep solid would. Atoms over 6.1 Å to the side of the first contact have a weaker friction, which takes up what would have spread sideways, unless the projectile has touched them or they're off their sites. Spin-polarised states are tried as atoms come loose. They're also tried every 70 steps while a bond is broken. From 700 fs on, up to 32 more trials come every four steps while a recoil of B, C, N, O, S, Se, Mo or W that has been torn from its bonds has no moment, or has come back with a high spin (when a lower one is tried), and up to 20 of them every ten steps while a bond is broken and there's no spin. A torn recoil counts as loose. If a trial's state is lower, and the atom or group that gains the moment is loose, that gets the difference back as motion, having been pulled back by too high a state. Otherwise the difference is lost. Whatever comes clear of the slab is taken out of the cell, and its energy is corrected for the rest of its way by calculating it and the slab apart. The run ends 60 fs after the last atom had 1 eV or was on its way out, or at a limit of time or steps. It goes on for up to 510 fs after the hardest collision while a halogen, or a projectile heavier than He, is driven in and most of the energy is potential, since it may then rebound. This one reached its limit at 700 fs, and was continued while something was on its way out, for up to half as long again. If a bond has changed, an atom other than H is over 2 Å from its place, or the slab has gained or lost an atom, it's then relaxed with its back held, which is a sudden quench.", "surface": "The slab was cut from the bulk crystal, with 7 atomic layers and an H-capped back. The lowest 2 layers and their H are held. For this impact it was repeated sideways, to 2 times the area and thickened by 2.7 Å of its crystal. The cell is Si₁₄₄Br₁₆H₃₂, over 236 Å², and 13.7 Å thick. Here only 64 atoms count as its back, and the rest are free.", "known_errors": "This is one trajectory, and no yield or mean. The first collision changes smoothly with the aim and the energy, but what leaves and what damage stays can change wholly with a shift of a few tenths of an Å, as a real surface's vibrations would bring. The surface is undamaged, where one under a plasma is soon disordered. The electrons stay in their ground state, so an ion's neutralisation energy and any heating of the electrons are left out. Along the part of its path that lies no more than 1 Å outside the slab, Lindhard and Scharff's formula puts the projectile's loss to them at 1.3 eV (9% of its energy), which is only a rough guide for so slow an atom. The usual cells' sizes and frictions were tested with the learned potential NEP89 and a ZBL repulsion, on 780 impacts of Ar at 25 to 75 eV on 13 surfaces, against cells of about 800 to 1,500 atoms, which for the amorphous ones were wider but no deeper. The projectile's fate was the same in 97%, and the energy that it kept differed by a mean 0.4% of the impact's. Where either cell lost an atom off its top, both lost as many in about 70%. The counts of broken bonds differed by 28% of their mean. This sort of impact hasn't been checked against measurements.", "doubts": ["Some of these results are doubtful; see the notes after them."], "depths": "Depths count down from the host's top, which is the highest atom of its own elements in the slab at rest, outside any loose molecule, and are negative above that. Bonds are judged by distance.", "first_atoms_near_the_line_of_flight_in_r²SCAN": [{"atom": "Si", "depth_Å": 1.21, "off_the_line_by_Å": 1.9, "bonded_to": "4 Si", "its_shortest_bond_Å": 2.35}, {"atom": "Si", "depth_Å": 2.45, "off_the_line_by_Å": 0.15, "bonded_to": "4 Si", "its_shortest_bond_Å": 2.37}, {"atom": "Si", "depth_Å": 3.84, "off_the_line_by_Å": 1.84, "bonded_to": "4 Si", "its_shortest_bond_Å": 2.37}, {"atom": "Si", "depth_Å": 6.64, "off_the_line_by_Å": 1.8, "bonded_to": "4 Si", "its_shortest_bond_Å": 2.34}], "outcome_in_r²SCAN": "The Ar is reflected, and keeps 0.52 eV (3.5% of its energy). Nothing else leaves within 784 fs. No bond is left broken or new.", "the_trajectory_in_r²SCAN": {"fs": 784, "steps": 282, "the_projectile's_greatest_depth_Å": 1.15, "its_closest_approaches_Å": {"Br": 2.64, "Si": 1.86}, "falls_to_a_lower_electronic_state": ["0.14 eV at 365 fs"], "what_came_clear": [{"what": "Ar", "through": "the top", "clear_after_fs": 784, "kinetic_energy_far_away_eV": 0.52, "degrees_from_the_normal": 4, "turned_by_degrees": 176, "cost_of_the_rest_of_its_way_when_taken_out_eV": 0.03}], "greatest_kinetic_energy_of_one_of_the_slab's_atoms_eV": {"Si": {"in_the_trajectory": 2.69, "from_a_head-on_collision_of_two_free_atoms": 14.54}, "Br": {"in_the_trajectory": 0.42, "from_a_head-on_collision_of_two_free_atoms": 13.33}}, "where_the_energy_is_at_the_end_eV": {"the_motion_of_all_that_left": 0.52, "the_motion_of_all_that_stayed": 4.56, "potential_energy": 3.28, "taken_up_by_friction": 6.87, "lost_in_changes_of_electronic_state": 0.13, "lost_by_the_total's_error": -0.37}, "some_steps": {"columns": ["fs", "the projectile's depth, Å", "its kinetic energy, eV", "its nearest atom, Å", "the slab's kinetic energy, eV", "the potential energy, eV"], "rows": [[1.3, -5.04, 15.04, "Br 3.91", 0.0, -0.04], [8.9, -4.39, 15.01, "Br 3.44", 0.0, 0.01], [16.6, -3.74, 14.71, "Br 3.05", 0.0, 0.33], [24.4, -3.09, 13.84, "Br 2.77", 0.02, 1.22], [32.5, -2.45, 12.77, "Br 2.64", 0.09, 2.25], [40.8, -1.8, 12.64, "Br 2.70", 0.29, 2.2], [49.0, -1.15, 13.3, "Br 2.93", 0.49, 1.36], [57.1, -0.5, 12.98, "Si 2.64", 0.58, 1.61], [76.8, 0.76, 3.54, "Si 1.89", 2.55, 9.12], [163.8, 0.82, 0.15, "Si 3.17", 2.81, 12.12], [370.8, -0.7, 0.66, "Si 3.01", 3.55, 8.86], [577.5, -2.86, 0.24, "Br 3.64", 4.69, 5.99], [781.5, -5.55, 0.55, "Br 4.24", 4.52, 3.32]]}}, "the_hardest_collision": {"about": "The step with the greatest force on the projectile, before anything had left. Its potential energy counts from the slab at rest and the projectile far away, and is a single point in each method on r²SCAN's structures. ", "fs": 76.8, "depth_Å": 0.76, "nearest_atom": "Si", "distance_Å": 1.89, "r²SCAN_force_eV_per_Å": 11.3, "the_projectile's_kinetic_energy_eV": 3.54, "potential_energy_eV": {"r²SCAN": 9.13, "r²SCAN+rVV10": 8.92, "PBEsol": 8.3, "RPBE": 9.61}, "the_methods'_spread": "1.31 eV, which is 9% of the impact's energy", "potential_energy_in_tests_eV": {"r²SCAN with more k-points": 9.32}}, "starting_structure": {"about": "36 atoms at and beneath the first contact, relaxed in r²SCAN. All places are in Cartesian Å, with x and y from the aim, and z from the host's top. The line of flight crosses x = y = 0 at z = -0.01.", "cell": [[10.872, 10.872, 0.0], [-10.872, 10.872, 0.0], [0.0, 0.0, 27.7]], "r²SCAN_gap_on_these_k-points_eV": 1.2, "atoms": ["Br 2.57 0.02 2.10", "Br -0.15 -2.69 2.10", "Br -0.14 2.73 2.10", "Br -2.86 0.01 2.10", "Si 3.08 -0.49 -0.01", "Si 0.36 -3.21 -0.01", "Si -0.65 3.24 0.00", "Si -3.37 0.52 0.00", "Si 4.78 -2.20 0.00", "Si 2.07 -4.91 0.00", "Si -2.36 4.95 -0.01", "Si -5.08 2.23 -0.01", "Si -1.57 1.44 -1.20", "Si 1.15 4.16 -1.20", "Si -4.29 -1.27 -1.20", "Si 3.86 -3.99 -1.20", "Si 1.28 -1.41 -1.21", "Si 4.00 1.31 -1.21", "Si -1.44 -4.13 -1.21", "Si -4.16 4.03 -1.21", "Si -0.15 0.02 -2.45", "Si 2.57 2.74 -2.45", "Si -2.87 -2.70 -2.45", "Si 2.58 -2.70 -2.69", "Si -2.86 2.73 -2.69", "Si 5.29 0.01 -2.69", "Si 1.21 1.38 -3.84", "Si -1.50 -1.34 -3.84", "Si 3.93 -1.34 -4.02", "Si -1.50 4.09 -4.02", "Si 1.22 -4.06 -4.02", "Si -4.22 1.37 -4.02", "Si 2.55 0.04 -5.29", "Si -0.17 -2.68 -5.29", "Si -0.11 2.70 -5.29", "Si -2.83 -0.02 -5.29"]}, "notes_on_the_results": {"doubts": ["The total energy rose by up to 0.37 eV (2% of the impact's energy).", "The run reached its limit of time at 700 fs, and was stopped at 784, so more might yet have happened."]}, "run_times": ["r²SCAN relaxation in VASP (192 atoms): 1,240 s on 32 vCPUs (AMD EPYC).", "single points of a free atom or molecule in VASP, in several spin states (r²SCAN) (1 atoms): 32 s on 16 vCPUs (AMD EPYC).", "a leg of a r²SCAN trajectory in VASP, 6 runs (193 atoms): 1,370 to 7,434 s each on 32 vCPUs (AMD EPYC, Intel Xeon).", "single points in VASP (r²SCAN, r²SCAN+rVV10, PBEsol, RPBE), 2 runs (192 to 193 atoms): 493 to 563 s each on 32 vCPUs (AMD EPYC).", "single points of a free atom or molecule in VASP, in several spin states (r²SCAN, r²SCAN+rVV10, PBEsol, RPBE) (1 atoms): 54 s on 16 vCPUs (AMD EPYC).", "r²SCAN single point in VASP, with Bader's charges by critic2 (192 atoms): 284 s on 32 vCPUs (AMD EPYC).", "single point in VASP (r²SCAN), 2 runs (192 to 193 atoms): 459 to 621 s each on 32 vCPUs (AMD EPYC, Intel Xeon)."]}